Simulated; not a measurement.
{"formula": "Ba4InIr3O12", "space_group": "C2/m", "property": "orbital make-up of the electronic states", "method": {"name": "r²SCAN, with Löwdin's projections of the states", "program": "our DFT code", "known_error": "In our tests on 61 crystals, our DFT code and VASP agreed within 0.05 eV on a centre and 1 point on a share nine times in ten, but another choice of orbitals often changes a share by 10 to 60% of itself, and typically moves a centre by 0.1 eV, or by 0.3 for an early metal's d and 0.7 for a metal's p."}, "notes": ["Our DFT code projects the states on free atoms' orbitals, made orthogonal by Löwdin's method, and our own script averages over energy, so counts and shares are approximate.", "A shell's centre is the mean energy of the middle 80% of its filled states, over all its element's atoms, and its marks are the means around their 10% and 90% points. Its count includes its share of the bonds, so a formally empty shell has one too.", "What a shell has below the lowest energy that is counted, as in the 2s bands of N, O and F, is left out, so its count can be short.", "Energies are from the Fermi level, and states are counted down to −12 eV, or −17 for Ba 5p and In 5s. A shell may have gaps between its marks, so its centre is a mean and needn't be a level. Weight in a distant band can pull a mark far out, and the centre too.", "Densities of states are of both spins, and are converged to about 5%, except beside narrow peaks and in dips. Those at the Fermi level are averaged over about 0.1 eV, so beside a steep edge they take in its tail.", "The rest of the states lies in shells that aren't named, such as most elements' outer s, or in no orbital, as between the atoms. Most metals' empty p shells aren't projected on, so their neighbours' counts and shares take in part of that weight.", "The empty d shell of Ba is projected on for the shares, and not for the counts.", "The d shell of Ba is wide enough to take in part of the neighbours' states, so its weight at the Fermi level can be too high.", "These states are calculated without spin–orbit coupling, which would split Ba 5p, In 5p and Ir 5d.", "The remaining notes are on the crystal's structure and ground state.", "The ground state's band edges weren't searched for again with spin–orbit coupling, so its gap with that may be too wide. The ground state's two gaps alone don't show whether spin–orbit coupling has inverted the bands.", "Without a U, r²SCAN can turn an insulating oxide or halide with moments into a metal.", "The magnetic orders were compared without spin–orbit coupling, which is strong on Ir, and can change which is lowest.", "r²SCAN can give a metal moments that are too large, or that the real one lacks, and can choose the wrong order."], "values": {"filled_shells": {"Ba 5p": {"electrons_per_atom": 5.9, "centre_eV": -12.06, "lower_mark_eV": -12.4, "upper_mark_eV": -10.9}, "In 5s": {"electrons_per_atom": 0.5, "centre_eV": -7.27, "lower_mark_eV": -7.9, "upper_mark_eV": -4.2}, "In 5p": {"electrons_per_atom": 0.7, "centre_eV": -5.13, "lower_mark_eV": -7.8, "upper_mark_eV": -2.0}, "Ir 5d": {"electrons_per_atom": 6.6, "centre_eV": -4.21, "lower_mark_eV": -7.2, "upper_mark_eV": -0.5}, "O 2p": {"electrons_per_atom": 5.0, "centre_eV": -3.77, "lower_mark_eV": -6.7, "upper_mark_eV": -1.4}}, "states_at_the_fermi_level_per_eV_per_atom": 0.29, "mean_states_per_eV_per_atom_in_ranges_from_the_fermi_level": {"−1.5 to 0 eV": 0.4, "−0.3 to 0 eV": 0.39, "0 to 0.3 eV": 0.28, "0 to 1.5 eV": 0.13}, "shares_at_the_fermi_level_percent": {"Ir 5d": 51, "O 2p": 42, "Ba 5d": 4, "the rest": 2}, "states_at_the_fermi_level_per_eV_per_atom_of_its_element": {"Ba 5d": 0.053, "In 5s": 0.004, "In 5p": 0.021, "Ir 5d": 0.97, "O 2p": 0.2}}, "structure": {"cell": {"a": 10.159, "b": 5.792, "c": 10.41, "beta": 111.26}, "sites": [["Ba", "4i", 0.1295, 0, 0.3806], ["Ba", "4i", 0.2833, 0, 0.8658], ["In", "2a", 0, 0, 0], ["Ir", "2d", 0, 0.5, 0.5], ["Ir", "4i", 0.4223, 0, 0.2395], ["O", "4i", 0.2251, 0, 0.1041], ["O", "4i", 0.3765, 0, 0.6153], ["O", "8j", 0.0212, 0.2584, 0.8623], ["O", "8j", 0.1231, 0.2695, 0.6369]], "relaxed_in": "r²SCAN", "starting_structure": "a guess, made by putting other elements into another crystal's structure, and relaxing or resizing it with learned potentials"}, "ground_state": {"method": "r²SCAN", "program": "our DFT code", "energy_above_hull_meV_per_atom": 0, "magnetic_order": "antiferromagnetic"}, "notes_on_the_results": {"notes": ["Within 1.5 eV of the Fermi level the density of states, per eV and atom and averaged over about 0.1 eV, is highest (0.69) at −0.55 eV. It stays above half of that from −0.78 to −0.12 eV. Within 1.5 eV of the Fermi level it is lowest (0.000) at +1.35 eV.", "The remaining notes are on the crystal's structure and ground state.", "The ground state's Fermi level lies about 0.4 eV below a gap of about 0.3 eV, with 4 holes between them for every 40 atoms."]}, "run_times": {"this_property": ["Our DFT code, r²SCAN single point with density of states, 2 runs (40 atoms, 147 k-points, 676-point k-mesh for the density of states, spin-polarised): 6.8 to 8.0 min each on 16 vCPUs (AMD EPYC).", "Of these, the runs added for the analysis of the shells (methods run: r²SCAN) used 1.8 vCPU-hours.", "Of these, the runs added for the analysis of the Fermi level (methods run: r²SCAN) used 2.1 vCPU-hours.", "A calculation may also rest on runs that weren't added for it."]}}